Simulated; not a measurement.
{"series": "The 180° wall on (100), with the tetragonal pattern kept and the polar layers in register, moving so that each oxygen stays within its own tetrahedron of cations, with Gd in place of a cation, with a charge of −1, at (0, 0, 0) of the non-polar parent's cell, in a supercell of 192 sites", "what_changes": "the crystal", "about": "These values are gathered from the members' own records, and the series may have further members that aren't given here. A pair of members is compared in the methods that have both. The methods disagree on it if two put it in opposite orders, each by more than any stated margin, and it's otherwise too close to tell if one is within that margin. Signs are counted likewise. A percentage is null where the mean size is within the margin. Agreement between methods doesn't show that they're right.", "quantities": [{"quantity": "the defect's binding energy to the wall, in eV", "methods_and_checks": ["Plane-wave PAW DFT at 0 K in the DFT code. The structures are r²SCAN+rVV10's, and the other methods are single points on those, scaled to their own lattices. No measured binding energy was found. In cells of 1.5 to 2.25 times the area, those of 54 cases in wurtzites changed on average by 7% of their mean size (one more took another form), three in PbTiO₃ by 27% and nine in HfO₂ by 23%."], "members": [{"member": "HfO₂", "note": "A free wall's step shifts one domain by 0.7 Å against the other. The fixed cell hinders that, which favours places midway through a step. The clean barrier in this cell is 12% below that of the same wall in its narrowest cell, for equal areas.", "PBEsol": 0.088, "LDA": 0.086, "HSE06": 0.096}, {"member": "Hf₀.₅Zr₀.₅O₂ (ordered, in planes that alternate along c)", "note": "By symmetry the defect's site is alike in both domains, so the 0.03 eV between them comes from the cell's size, the walls' potential or a missed form. A free wall's step shifts one domain by 0.6 Å against the other. The fixed cell hinders that, which favours places midway through a step. The clean barrier in this cell is 11% below that of the same wall in its narrowest cell, for equal areas.", "PBEsol": -0.01, "LDA": -0.017, "HSE06": 0.002}, {"member": "ZrO₂", "note": "A free wall's step shifts one domain by 0.6 Å against the other. The fixed cell hinders that, which favours places midway through a step. The clean barrier in this cell is 16% below that of the same wall in its narrowest cell, for equal areas.", "PBEsol": 0.073, "LDA": 0.066, "HSE06": 0.089}], "agreement": {"margin": 0.02, "all methods": {"on_each_member's_sign": {"agree": 2, "disagree": 0, "too_close_to_tell": 1}, "on_each_pair's_order": {"agree": 2, "disagree": 0, "too_close_to_tell": 1}}}}, {"quantity": "the barrier of the step through the defect, as the mean of its two directions, less the clean wall's, in eV"}, {"quantity": "the highest climb to pass the defect, in the harder direction, less the clean wall's barrier, in eV"}]}